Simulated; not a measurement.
{"material": "Fm-3m YSe(100) on R3m InSe(0001)", "family": "metals on semiconductors and insulators", "design": {"substrate": "InSe R3m", "film": "YSe", "fit": 1}, "method": "One abrupt interface between two stoichiometric slabs in vacuum, at 0 K, with the film strained to the substrate. Indices are on the axes of each space group's standard setting. Each crystal was relaxed beforehand in r²SCAN+rVV10 in VASP. The learned potential PET-MAD ranked its faces and endings, and with D3 chose the arrangement, and but for magnetic metals and some other magnets set the film's thinning and inner displacements and each slab's far face, which DFT holds as they are. r²SCAN+rVV10 in our DFT code (PAW, 480 eV, dipole correction) relaxed up to 6 Å on each side of the interface, and the same atoms of each slab alone, for up to three pairs of endings. The values are those of the pair with the highest work of separation less the cost of its two cuts, which is the potential's less what the bare slabs gain in DFT. Band edges are those of the unstrained bulk crystals in HSE06, plus any spin–orbit shift from r²SCAN in VASP, lined up by the atoms' potentials in each slab's middle, and followed to the interface along any field there.", "check_against_measurements": {"summary": "The barriers were compared with published measurements on 249 pairs, whatever face was measured and with a pair's two barriers related by its measured gap, and were 0.45 eV off for electrons and 0.53 for holes (root mean square), with the largest misses on wide gaps. Their differences between two substrates under one metal beat predicting none, though for electrons only narrowly without the gaps of over 5 eV, but those between two metals on one substrate didn't: they were 0.44 eV off against 0.38, though 70% of those measured at 0.2 eV or more had the right sign. The works were compared with those of 62 pairs, mostly from liquid drops on ceramics or glass and then raised by 28% (the median by which the solid metals' calculated surface energies exceed their liquids' measured surface tensions), and were 0.76 J/m² too high on average, most of all on nitrides, SiC and diamond, and their differences were worse than predicting none (1.04 against 0.54 J/m²). The dipole is unchecked. Where two metals' barriers were calculated to differ by 0.65 eV or more, the measured difference was typically a third of that, so a ranking of metals is the calculation's, and may not hold in real contacts. The 25 electron barriers that were calculated at 0.6 eV or less, with 1.5 eV or more for holes, were 0.5 eV too low on average. About a fifth of the library was added after this comparison: most of its magnets, ordered alloys and semimetals, every crystal of over 24 atoms, and those with Pr, Nd or a noble gas. Eleven electron barriers with those metals, seven of them Cr's, were then 0.77 eV off, or 0.43 without Cr on BN, which was 2.2 eV too low. Three more were stopped unfinished.", "properties": {"electron barrier": {"bar": "missed, with an error in a change of substrate of 0.63 eV, against a bar of 0.40 and 1.31 for predicting no change", "least_change_taken_as_resolved": "0.65 eV"}, "hole barrier": {"bar": "missed, with an error in a change of substrate of 0.80 eV, against a bar of 0.40 and 1.71 for predicting no change", "least_change_taken_as_resolved": "0.8 eV"}}, "failed": {"a barrier's change between two metals on one substrate": "an error of 0.44 eV, against a bar of 0.40 and 0.38 for predicting no change", "work of separation": "an error in a change of 1.04 J/m², against a bar of 0.45 and 0.54 for predicting no change"}}, "known_limit": "Against measurements of liquid metals on crystals with a gap, this method's works of separation did worse than predicting no change. They are those of ideal, clean faces, and can be many times the measured ones, above all on diamond, SiC and nitrides. Our DFT code often warns that a k-mesh, which is shifted off Γ, lacks the crystal's symmetry. For 107 bulk crystals with that warning, the HSE06 gaps were within 0.1 eV of VASP's. Its effect on the slabs is untested.", "warnings": ["Nothing tests how far the two crystals would react in time, or whether this interface could be grown. Other faces, endings or oxygen contents can give very different values."], "caution": "Some of these results are doubtful; see the notes after them.", "substrate": {"formula": "InSe", "space_group": "R3m", "lattice_lengths_A": [4.022, 4.022, 25.297], "face": "(0001)", "cells_in_the_ending": 1, "outer_planes_before_relaxing": "Se, In at 1.3 Å", "on_the_relaxed_bare_face": "each element's outermost atom lies at a depth of 0.0 Å for Se and 1.3 Å for In", "hse06_gap_eV": 1.12, "r2scan_rvv10_gap_without_spin_orbit_coupling_eV": 0.8, "spin_orbit_coupling_included": true, "bare_ionisation_energy_eV": 5.68, "bare_electron_affinity_eV": 4.55}, "film": {"formula": "YSe", "space_group": "Fm-3m", "lattice_lengths_A": [5.742, 5.742, 5.742], "face": "(100)", "cells_in_the_ending": 1, "outer_planes_before_relaxing": "YSe, YSe at 2.9 Å", "on_the_relaxed_bare_face": "each element's outermost atom lies at a depth of 0.0 Å for Se and 0.4 Å for Y", "note": "The lattice lengths are the unstrained crystal's, and the bare levels the strained film's.", "bare_work_function_eV": 2.64}, "fit": "5 cells of YSe(100) on 6 of InSe(0001), with [011] along [1-210], in 84.1 Å² and 122 atoms; the film is strained by +2.9% and −0.9% in the plane and +0.0% along its normal", "values": {"electron_barrier_eV": 0.13, "hole_barrier_eV": 0.99, "work_of_separation_J_per_m2": 0.62, "shortest_distance_across_A": 2.82, "interface_dipole_eV": -2.05}, "standard_errors": {"electron_barrier_eV": 0.2, "hole_barrier_eV": 0.2, "interface_dipole_eV": 0.2}, "definitions": {"electron_barrier_eV": "The substrate's conduction edge less the Fermi level.", "hole_barrier_eV": "The Fermi level less the substrate's valence edge.", "work_of_separation_J_per_m2": "The energy to part the interface into two relaxed slabs, with the film still strained.", "shortest_distance_across_A": "The shortest distance between an atom of the substrate and one of the film.", "interface_dipole_eV": "How far joining raises the film's levels against the substrate's, from where a common vacuum level puts them.", "standard_errors": "Rough allowances for tied endings, a field in a slab, charge in r²SCAN's bands or a semimetal's gap on the k-mesh. They aren't statistical, and leave out the method's own error."}, "search": ["the learned potential PET-MAD, with D3's dispersion, relaxed 32 placings, and has a work of separation of 0.68 J/m² for this one", "InSe ends, before relaxing and in one cell of its face, in Se, In at 1.3 Å", "YSe ends, before relaxing and in one cell of its face, in YSe, YSe at 2.9 Å"], "other_endings": [], "bonding": "shortest distance across 2.82 Å (Y–Se, the film's atom first); contacts within 1.17 times their covalent radii and 0.7 Å of both atoms' shortest: Y–Se 7.1 per nm² at 2.82–3.45 Å", "structure": {"cell_A": [[4.022, 0.0, 0.0], [0.0, 20.899, 0.0], [0.0, 0.0, 50.4]], "symbols": "Se In In Se Se In In Se Se In In Se Se In In Se Se In In Se Se In In Se Se In In Se Se In In Se Se In In Se Se In In Se Se In In Se Se In In Se Se In In Se Se In In Se Se In In Se Se In In Se Se In In Se Se In In Se Y Se Y Se Y Se Y Se Y Se Y Se Y Se Y Se Y Se Y Se Y Se Y Se Y Se Y Se Y Se Y Se Y Se Y Se Y Se Y Se Y Se Y Se Y Se Y Se Y Se", "substrate_atoms": 72, "positions_from_the_learned_potential_A": [[2.02, 3.49, 6.78], [0.0, 2.33, 8.06], [4.02, 2.32, 10.85], [4.02, 0.0, 12.12], [4.02, 2.32, 15.23], [2.01, 1.16, 16.5], [2.01, 1.16, 19.28], [4.02, 2.32, 20.56], [2.01, 1.16, 23.66], [0.0, 20.9, 24.93], [1.91, 3.45, 27.83], [2.34, 1.07, 29.15], [0.0, 6.97, 6.78], [2.02, 5.81, 8.06], [2.01, 5.81, 10.85], [2.01, 3.48, 12.12], [2.01, 5.81, 15.23], [0.0, 4.64, 16.5], [4.02, 4.64, 19.28], [2.01, 5.81, 20.56], [4.02, 4.64, 23.66], [2.0, 3.48, 24.93], [0.2, 7.06, 27.79], [3.86, 4.76, 29.15], [2.02, 10.46, 6.78], [0.0, 9.29, 8.06], [4.02, 9.29, 10.85], [4.02, 6.97, 12.12], [4.02, 9.29, 15.23], [2.01, 8.13, 16.5], [2.01, 8.13, 19.28], [4.02, 9.29, 20.56], [2.01, 8.13, 23.66], [0.0, 6.97, 24.92], [1.94, 10.56, 27.69], [2.27, 8.34, 29.12], [0.0, 13.94, 6.78], [2.02, 12.78, 8.06], [2.01, 12.77, 10.85], [2.01, 10.45, 12.12], [2.01, 12.77, 15.23], [0.0, 11.61, 16.5], [4.02, 11.61, 19.28], [2.01, 12.77, 20.56], [4.02, 11.61, 23.66], [2.0, 10.45, 24.89], [0.22, 13.92, 27.59], [3.9, 11.72, 29.04], [2.02, 17.42, 6.78], [0.0, 16.26, 8.06], [4.02, 16.25, 10.85], [4.02, 13.93, 12.12], [4.02, 16.25, 15.23], [2.01, 15.09, 16.5], [2.01, 15.09, 19.28], [4.02, 16.25, 20.56], [2.01, 15.09, 23.66], [0.0, 13.93, 24.85], [1.9, 17.26, 27.72], [2.27, 14.91, 29.03], [0.0, 0.01, 6.78], [2.02, 19.74, 8.06], [2.01, 19.74, 10.85], [2.01, 17.42, 12.12], [2.01, 19.74, 15.23], [0.0, 18.58, 16.5], [4.02, 18.58, 19.28], [2.01, 19.74, 20.56], [4.02, 18.58, 23.66], [2.0, 17.42, 24.9], [0.27, 20.74, 27.8], [3.86, 18.33, 29.13], [3.08, 0.83, 43.24], [1.07, 19.64, 43.62], [1.07, 19.64, 40.66], [3.08, 0.83, 40.52], [3.08, 0.84, 37.73], [1.07, 19.65, 37.73], [1.07, 19.65, 34.89], [3.08, 0.83, 34.87], [3.06, 0.85, 32.05], [1.09, 19.69, 32.02], [3.08, 17.55, 43.24], [1.07, 15.46, 43.62], [1.07, 15.46, 40.66], [3.08, 17.55, 40.52], [3.08, 17.56, 37.73], [1.07, 15.47, 37.73], [1.06, 15.48, 34.9], [3.08, 17.56, 34.84], [3.1, 17.61, 32.0], [1.03, 15.48, 32.05], [3.08, 13.37, 43.24], [1.07, 11.28, 43.62], [1.07, 11.28, 40.66], [3.08, 13.37, 40.52], [3.08, 13.38, 37.73], [1.07, 11.29, 37.73], [1.07, 11.26, 34.91], [3.08, 13.37, 34.73], [3.06, 13.35, 31.74], [1.09, 11.22, 32.07], [3.08, 9.19, 43.24], [1.07, 7.1, 43.62], [1.07, 7.1, 40.66], [3.08, 9.19, 40.52], [3.08, 9.2, 37.73], [1.07, 7.11, 37.73], [1.06, 7.07, 34.89], [3.08, 9.17, 34.83], [3.05, 9.1, 31.98], [1.04, 7.03, 32.03], [3.08, 5.01, 43.24], [1.07, 2.92, 43.62], [1.07, 2.92, 40.66], [3.08, 5.01, 40.52], [3.08, 5.02, 37.73], [1.07, 2.93, 37.73], [1.07, 2.92, 34.89], [3.08, 5.0, 34.87], [3.09, 4.96, 32.05], [1.06, 2.91, 32.01]], "relaxed_positions_A": [[2.02, 3.49, 6.78], [0.0, 2.33, 8.06], [4.02, 2.32, 10.85], [4.02, 0.0, 12.12], [4.02, 2.32, 15.23], [2.01, 1.16, 16.5], [2.01, 1.16, 19.28], [4.02, 2.32, 20.56], [2.01, 1.16, 23.66], [-0.04, 20.96, 25.07], [1.49, 3.13, 27.93], [3.36, 1.11, 29.01], [0.0, 6.97, 6.78], [2.02, 5.81, 8.06], [2.01, 5.81, 10.85], [2.01, 3.48, 12.12], [2.01, 5.81, 15.23], [0.0, 4.64, 16.5], [4.02, 4.64, 19.28], [2.01, 5.81, 20.56], [4.02, 4.64, 23.66], [1.99, 3.46, 25.01], [0.36, 6.93, 27.78], [3.46, 4.81, 29.03], [2.02, 10.46, 6.78], [0.0, 9.29, 8.06], [4.02, 9.29, 10.85], [4.02, 6.97, 12.12], [4.02, 9.29, 15.23], [2.01, 8.13, 16.5], [2.01, 8.13, 19.28], [4.02, 9.29, 20.56], [2.01, 8.13, 23.66], [0.0, 6.93, 24.95], [2.03, 10.51, 27.61], [2.41, 8.36, 29.03], [0.0, 13.94, 6.78], [2.02, 12.78, 8.06], [2.01, 12.77, 10.85], [2.01, 10.45, 12.12], [2.01, 12.77, 15.23], [0.0, 11.61, 16.5], [4.02, 11.61, 19.28], [2.01, 12.77, 20.56], [4.02, 11.61, 23.66], [2.01, 10.43, 24.86], [0.22, 13.89, 27.54], [4.01, 11.66, 28.89], [2.02, 17.42, 6.78], [0.0, 16.26, 8.06], [4.02, 16.25, 10.85], [4.02, 13.93, 12.12], [4.02, 16.25, 15.23], [2.01, 15.09, 16.5], [2.01, 15.09, 19.28], [4.02, 16.25, 20.56], [2.01, 15.09, 23.66], [0.01, 13.95, 24.83], [1.97, 17.27, 27.69], [2.25, 14.81, 28.95], [0.0, 0.01, 6.78], [2.02, 19.74, 8.06], [2.01, 19.74, 10.85], [2.01, 17.42, 12.12], [2.01, 19.74, 15.23], [0.0, 18.58, 16.5], [4.02, 18.58, 19.28], [2.01, 19.74, 20.56], [4.02, 18.58, 23.66], [2.0, 17.45, 24.9], [1.3, 20.46, 27.67], [3.94, 18.14, 29.16], [3.18, 0.82, 43.17], [1.17, 19.63, 43.55], [1.17, 19.63, 40.59], [3.18, 0.82, 40.45], [3.18, 0.83, 37.66], [1.17, 19.64, 37.66], [1.19, 19.64, 34.79], [3.2, 0.84, 34.76], [3.25, 0.86, 31.82], [1.25, 19.69, 31.92], [3.18, 17.54, 43.17], [1.17, 15.45, 43.55], [1.17, 15.45, 40.59], [3.18, 17.54, 40.45], [3.18, 17.55, 37.66], [1.17, 15.46, 37.66], [1.17, 15.49, 34.81], [3.19, 17.56, 34.79], [3.25, 17.58, 31.92], [1.16, 15.48, 31.98], [3.18, 13.36, 43.17], [1.17, 11.27, 43.55], [1.17, 11.27, 40.59], [3.18, 13.36, 40.45], [3.18, 13.37, 37.66], [1.17, 11.28, 37.66], [1.18, 11.25, 34.81], [3.18, 13.36, 34.71], [3.16, 13.37, 31.76], [1.18, 11.25, 31.95], [3.18, 9.18, 43.17], [1.17, 7.1, 43.55], [1.17, 7.09, 40.59], [3.18, 9.18, 40.45], [3.18, 9.19, 37.66], [1.17, 7.1, 37.66], [1.17, 7.09, 34.79], [3.19, 9.17, 34.77], [3.14, 9.13, 31.9], [1.15, 7.05, 31.93], [3.18, 5.0, 43.17], [1.17, 2.92, 43.55], [1.17, 2.91, 40.59], [3.18, 5.0, 40.45], [3.18, 5.01, 37.66], [1.17, 2.92, 37.66], [1.19, 2.92, 34.79], [3.19, 5.0, 34.78], [3.21, 5.0, 31.89], [1.22, 2.93, 31.9]], "largest_force_eV_per_A": 0.069}, "notes_on_the_results": {"warnings": ["The Fermi level has reached r²SCAN's own conduction band, whose carriers hold it back, so the barriers are less sure. The edges are read just behind the relaxed atoms.", "The joined cell has rearranged, moving an atom of In in InSe by 1.4 Å, and another search could end elsewhere."]}, "run_times": ["structure search with the learned potential PET-MAD and D3 (122 atoms): 96 s on 16 vCPUs (Intel Xeon).", "r²SCAN+rVV10 potentials and edges of a bulk crystal in our DFT code (4 atoms): 8 s on 16 vCPUs (Intel Xeon).", "HSE06 band edges of a bulk crystal in our DFT code (4 atoms): 13 s on 16 vCPUs (AMD EPYC).", "r²SCAN+rVV10 relaxation of a slab in our DFT code, 3 runs (50 to 122 atoms): 82 to 707 s each on 16 vCPUs (AMD EPYC, Intel Xeon).", "r²SCAN+rVV10 single point of a slab in our DFT code, 3 runs (50 to 122 atoms): 42 to 412 s each on 16 vCPUs (AMD EPYC, Intel Xeon)."]}